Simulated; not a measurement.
{"formula": "LaScTe3", "space_group": "Pnma", "property": "phonon spectrum", "method": {"name": "harmonic phonons by finite displacements in r²SCAN+rVV10", "program": "The DFT code for the forces and phonopy 4.13 for the interpolation, with our own scripts for the force constants and sums", "known_error": "In our tests of r²SCAN on insulators without moments, the highest optical frequency at Γ, without any longitudinal shift, was typically 1.3% from the measured one (91 crystals) and the entropy at 298 K 1.2% (62), with nine in ten within about 6 and 4%, but one soft polar mode was 30% too low."}, "notes": ["The force constants are from frozen waves at 8 distinct wavevectors, on a superlattice that is at least 14 Å across.", "The LO–TO splitting is from Born charges and ε∞ found by perturbation theory with r²SCAN.", "The optical frequencies at Γ are without the shift of the longitudinal modes.", "The sums over the modes are given whether or not the crystal survives to each temperature, and leave out anharmonicity and thermal expansion.", "An instability between the calculated wavevectors could be missed, as could a weak one to a uniform strain.", "The Debye temperature is that of a Debye spectrum with the same mean frequency, and can lie far from the usual one, which rests on the sound waves.", "The dispersion's lines are in the reciprocal axes of the conventional cell, and run from Γ up to the wave that doubles the primitive cell. A point with * is interpolated, which is least sure for the lowest branches, and can make a real mode imaginary. At ζ = 0 the longitudinal modes have their shift for that direction.", "Wavevectors q are in the reciprocal axes of the conventional cell.", "The values leave out spin–orbit coupling.", "The remaining notes are on the crystal's structure and ground state.", "Without spin–orbit coupling, a narrow gap in r²SCAN+rVV10 of a compound of Sb, Te, Hg or Tl can be too wide as well as too narrow.", "With spin–orbit coupling a gap in r²SCAN+rVV10 is usually too narrow, so it needn't be nearer the real one than the gap without."], "caution": "The crystal's structure or ground state is in some doubt; see the notes after the results.", "structure": {"cell": {"a": 8.122, "b": 10.736, "c": 7.233}, "sites": [["La", "4c", 0.1159, 0.25, 0.4497], ["Sc", "4a", 0, 0, 0], ["Te", "4c", 0.4699, 0.25, 0.6372], ["Te", "8d", 0.1805, 0.5607, 0.6647]], "relaxed_in": "r²SCAN+rVV10", "starting_structure": "a guess, made by putting other elements into another crystal's structure, and relaxing or resizing it with learned potentials"}, "values": {"has_imaginary_modes": false, "highest_frequency_cm-1": 244, "optical_frequencies_at_gamma_cm-1": [29, 48, 48, 54, 54, 57, 65, 65, 66, 67, 67, 71, 74, 76, 77, 81, 82, 82, 83, 83, 85, 91, 92, 94, 96, 99, 105, 106, 109, 110, 116, 117, 117, 121, 121, 124, 125, 125, 135, 138, 140, 140, 145, 148, 151, 173, 173, 176, 177, 203, 204, 210, 212, 213, 217, 235, 237], "highest_longitudinal_frequency_at_gamma_cm-1": 244, "frequencies_at_zone_boundary_cm-1": {"q = (0, 1/2, 1/2)": [23, 23, 39, 39, 45, 45, 46, 46, 57, 57, 61, 61, 73, 73, 82, 82, 82, 82, 83, 83, 87, 87, 91, 91, 97, 97, 103, 103, 108, 108, 109, 109, 110, 110, 114, 114, 118, 118, 118, 118, 124, 124, 132, 132, 143, 143, 143, 143, 186, 186, 188, 188, 204, 204, 213, 213, 230, 230, 230, 230], "q = (0, 1/2, 0)": [24, 24, 34, 34, 43, 43, 52, 52, 57, 57, 57, 57, 72, 72, 75, 75, 80, 80, 80, 80, 85, 85, 91, 91, 94, 94, 102, 102, 105, 105, 107, 107, 114, 114, 117, 117, 121, 121, 122, 122, 129, 129, 137, 137, 140, 140, 145, 145, 173, 173, 178, 178, 209, 209, 210, 210, 228, 228, 240, 240], "q = (0, 0, 1/2)": [28, 28, 34, 34, 39, 39, 52, 52, 53, 53, 64, 64, 73, 73, 76, 76, 78, 78, 80, 80, 85, 85, 93, 93, 94, 94, 100, 100, 106, 106, 106, 106, 114, 114, 115, 115, 119, 119, 121, 121, 127, 127, 140, 140, 141, 141, 143, 143, 185, 185, 192, 192, 203, 203, 214, 214, 218, 218, 235, 235], "q = (1/2, 1/2, 0)": [34, 34, 34, 34, 51, 51, 51, 51, 56, 56, 56, 56, 74, 74, 74, 74, 85, 85, 85, 85, 91, 91, 91, 91, 95, 95, 95, 95, 109, 109, 109, 109, 114, 114, 114, 114, 118, 118, 118, 118, 128, 128, 128, 128, 142, 142, 142, 142, 189, 189, 189, 189, 205, 205, 205, 205, 236, 236, 236, 236], "q = (1/2, 0, 1/2)": [36, 36, 38, 38, 45, 45, 50, 50, 53, 53, 57, 57, 66, 66, 71, 71, 72, 72, 79, 79, 84, 84, 85, 85, 96, 96, 102, 102, 106, 106, 106, 106, 112, 112, 113, 113, 119, 119, 123, 123, 137, 137, 140, 140, 146, 146, 152, 152, 176, 176, 176, 176, 204, 204, 218, 218, 219, 219, 234, 234], "q = (1/2, 1/2, 1/2)": [37, 37, 37, 37, 46, 46, 46, 46, 54, 54, 54, 54, 69, 69, 69, 69, 82, 82, 82, 82, 88, 88, 88, 88, 100, 100, 100, 100, 105, 105, 105, 105, 112, 112, 112, 112, 121, 121, 121, 121, 138, 138, 138, 138, 140, 140, 140, 140, 176, 176, 176, 176, 216, 216, 216, 216, 227, 227, 227, 227], "q = (1/2, 0, 0)": [40, 40, 41, 41, 46, 46, 50, 50, 57, 57, 59, 59, 61, 61, 74, 74, 83, 83, 85, 85, 86, 86, 86, 86, 90, 90, 99, 99, 105, 105, 108, 108, 111, 111, 118, 118, 118, 118, 122, 122, 131, 131, 138, 138, 139, 139, 146, 146, 186, 186, 194, 194, 204, 204, 213, 213, 222, 222, 237, 237]}, "dispersion_cm-1": {"(ζ, 0, 0)": {"ζ = 0": [0, 0, 0, 29, 48, 48, 54, 54, 57, 65, 65, 66, 67, 67, 71, 74, 76, 78, 81, 82, 83, 83, 83, 85, 91, 92, 94, 96, 99, 105, 106, 109, 110, 116, 117, 117, 121, 121, 124, 125, 125, 138, 140, 140, 145, 146, 148, 151, 173, 173, 176, 203, 204, 210, 212, 213, 217, 231, 236, 237], "ζ = 1/4*": [23, 24, 35, 40, 47, 48, 51, 52, 53, 59, 62, 65, 65, 68, 73, 74, 75, 75, 78, 78, 84, 87, 89, 89, 90, 97, 98, 99, 101, 102, 108, 111, 111, 113, 116, 116, 118, 121, 124, 124, 126, 133, 139, 140, 142, 144, 146, 146, 177, 179, 187, 202, 204, 208, 209, 215, 216, 228, 236, 237], "ζ = 1/2": [40, 40, 41, 41, 46, 46, 50, 50, 57, 57, 59, 59, 61, 61, 74, 74, 83, 83, 85, 85, 86, 86, 86, 86, 90, 90, 99, 99, 105, 105, 108, 108, 111, 111, 118, 118, 118, 118, 122, 122, 131, 131, 138, 138, 139, 139, 146, 146, 186, 186, 194, 194, 204, 204, 213, 213, 222, 222, 237, 237]}, "(0, ζ, 0)": {"ζ = 0": [0, 0, 0, 29, 48, 48, 54, 54, 57, 65, 66, 66, 67, 67, 71, 74, 77, 77, 81, 82, 82, 83, 83, 85, 91, 92, 94, 95, 99, 105, 106, 110, 116, 117, 117, 121, 121, 124, 125, 125, 125, 135, 138, 140, 140, 145, 148, 151, 173, 173, 177, 177, 204, 206, 212, 213, 217, 235, 237, 244], "ζ = 1/4*": [13, 18, 27, 30, 48, 49, 49, 49, 59, 59, 60, 64, 70, 71, 71, 77, 78, 79, 81, 82, 83, 85, 87, 87, 91, 93, 95, 96, 102, 105, 106, 110, 116, 117, 118, 118, 121, 123, 123, 124, 126, 134, 137, 138, 140, 144, 145, 148, 173, 173, 177, 178, 207, 207, 212, 212, 220, 235, 237, 243], "ζ = 1/2": [24, 24, 34, 34, 43, 43, 52, 52, 57, 57, 57, 57, 72, 72, 75, 75, 80, 80, 80, 80, 85, 85, 91, 91, 94, 94, 102, 102, 105, 105, 107, 107, 114, 114, 117, 117, 121, 121, 122, 122, 129, 129, 137, 137, 140, 140, 145, 145, 173, 173, 178, 178, 209, 209, 210, 210, 228, 228, 240, 240]}, "(0, 0, ζ)": {"ζ = 0": [0, 0, 0, 29, 48, 50, 54, 54, 57, 65, 65, 66, 67, 67, 71, 74, 76, 77, 81, 82, 82, 83, 84, 85, 91, 92, 94, 95, 105, 106, 106, 109, 110, 116, 117, 117, 121, 121, 124, 125, 125, 135, 140, 140, 145, 145, 148, 151, 173, 176, 177, 194, 203, 204, 210, 213, 217, 229, 235, 238], "ζ = 1/4*": [19, 25, 33, 35, 38, 46, 47, 52, 57, 61, 61, 62, 66, 70, 74, 77, 78, 78, 81, 82, 83, 86, 90, 90, 92, 94, 94, 102, 104, 105, 108, 108, 110, 115, 115, 117, 120, 120, 122, 122, 130, 132, 139, 141, 141, 144, 145, 146, 179, 182, 183, 195, 203, 203, 212, 215, 215, 225, 234, 236], "ζ = 1/2": [28, 28, 34, 34, 39, 39, 52, 52, 53, 53, 64, 64, 73, 73, 76, 76, 78, 78, 80, 80, 85, 85, 93, 93, 94, 94, 100, 100, 106, 106, 106, 106, 114, 114, 115, 115, 119, 119, 121, 121, 127, 127, 140, 140, 141, 141, 143, 143, 185, 185, 192, 192, 203, 203, 214, 214, 218, 218, 235, 235]}}, "density_of_states": {"bin_width_cm-1": 20, "percent_of_modes": [0, 6, 12, 11, 16, 17, 12, 6, 3, 4, 7, 6, 0]}, "mean_frequency_cm-1": 114, "mean_frequency_by_element_cm-1": {"La": 92, "Sc": 187, "Te": 97}, "debye_temperature_of_the_mean_frequency_K": 219, "widest_gap_cm-1": 21, "branch_groups": [{"branches": 48, "range_cm-1": [0, 152], "kinetic_energy_percent": {"Te": 71, "La": 24}}, {"branches": 12, "range_cm-1": [173, 244], "kinetic_energy_percent": {"Sc": 82, "Te": 16}}], "zero_point_energy_meV_per_atom": 21.3, "vibrational_free_energy_meV_per_atom": {"50 K": 20, "100 K": 13, "200 K": -15, "298 K": -55, "600 K": -220, "1000 K": -500}, "vibrational_entropy_J_per_K_mol_atoms": {"50 K": 7.6, "100 K": 18.8, "200 K": 33.9, "298 K": 43.4, "600 K": 60.6, "1000 K": 73.3}, "isochoric_heat_capacity_J_per_K_mol_atoms": {"50 K": 12.2, "100 K": 19.6, "200 K": 23.3, "298 K": 24.2, "600 K": 24.8, "1000 K": 24.9}, "isochoric_specific_heat_at_298_K_J_per_g_K": 0.213, "mean_on_site_force_constant_N_per_m": {"La": 83, "Sc": 99, "Te": 83}, "rms_displacement_along_one_axis_at_298_K_Å": {"La": 0.116, "Sc": 0.102, "Te": 0.109}, "rms_displacement_along_one_axis_at_0_K_Å": {"La": 0.041, "Sc": 0.049, "Te": 0.041}, "rms_displacement_by_axis_at_298_K_Å": {"La": {"a": 0.094, "b": 0.121, "c": 0.129}, "Sc": {"a": 0.099, "b": 0.099, "c": 0.108}, "Te": {"a": 0.104, "b": 0.108, "c": 0.114}}}, "ground_state": {"method": "r²SCAN+rVV10", "program": "dft", "energy_above_hull_meV_per_atom": 2, "magnetic_order": "none"}, "notes_on_the_results": {"notes": ["The zone's boundary is listed only where a wave doubles the cell. The softest mode there has 58% of its kinetic energy on Te and 39% on La.", "The remaining notes are on the crystal's structure and ground state.", "Learned potentials relaxed some other structures of this formula and put them higher, and DFT didn't calculate them, so one may still be lower.", "The ground state's band edges weren't searched for again with spin–orbit coupling, so its gap with that may be too wide."]}, "run_times": {"this_property": ["r²SCAN+rVV10 single point, 81 runs: from 34 s (20 atoms, 128 k-points) to 5.2 min (40 atoms, 4×4×4 k-mesh) on 16 vCPUs, summing to 3.2 h.", "r²SCAN DFPT permittivity and Born charges with their ground state (20 atoms, 36 k-points, further k-points of its own for the field's response): 3.5 min on 16 vCPUs (AMD EPYC).", "phonopy, phonon spectrum and thermal properties from given force constants (20 atoms): 4 s on 4 vCPUs (AMD EPYC).", "phonopy, phonon density of states from given force constants (20 atoms): 2 s on 4 vCPUs (AMD EPYC).", "phonopy, phonon dispersion from given force constants (20 atoms): 3 s on 4 vCPUs (AMD EPYC).", "Together these used 52 vCPU-hours."]}}